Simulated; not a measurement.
{"material": "C2/m TaSb₂(20-1) on F-43m InAs(110)", "family": "metals on semiconductors and insulators", "design": {"substrate": "InAs", "film": "TaSb2", "fit": 1}, "method": "One abrupt interface between two stoichiometric slabs in vacuum, at 0 K, with the film strained to the substrate. Indices are on the axes of each space group's standard setting. Each crystal was relaxed beforehand in r²SCAN+rVV10 in VASP. The learned potential PET-MAD ranked its faces and endings, and with D3 chose the arrangement, and but for magnetic metals and some other magnets set the film's thinning and inner displacements and each slab's far face, which DFT holds as they are. r²SCAN+rVV10 in our DFT code (PAW, 480 eV, dipole correction) relaxed up to 6 Å on each side of the interface, and the same atoms of each slab alone, for up to three pairs of endings. The values are those of the pair with the highest work of separation less the cost of its two cuts, which is the potential's less what the bare slabs gain in DFT. Band edges are those of the unstrained bulk crystals in HSE06, plus any spin–orbit shift from r²SCAN in VASP, lined up by the atoms' potentials in each slab's middle, and followed to the interface along any field there.", "check_against_measurements": {"summary": "The barriers were compared with published measurements on 249 pairs, whatever face was measured and with a pair's two barriers related by its measured gap, and were 0.45 eV off for electrons and 0.53 for holes (root mean square), with the largest misses on wide gaps. Their differences between two substrates under one metal beat predicting none, though for electrons only narrowly without the gaps of over 5 eV, but those between two metals on one substrate didn't: they were 0.44 eV off against 0.38, though 70% of those measured at 0.2 eV or more had the right sign. The works were compared with those of 62 pairs, mostly from liquid drops on ceramics or glass and then raised by 28% (the median by which the solid metals' calculated surface energies exceed their liquids' measured surface tensions), and were 0.76 J/m² too high on average, most of all on nitrides, SiC and diamond, and their differences were worse than predicting none (1.04 against 0.54 J/m²). The dipole is unchecked. Where two metals' barriers were calculated to differ by 0.65 eV or more, the measured difference was typically a third of that, so a ranking of metals is the calculation's, and may not hold in real contacts. The 25 electron barriers that were calculated at 0.6 eV or less, with 1.5 eV or more for holes, were 0.5 eV too low on average. About a fifth of the library was added after this comparison: most of its magnets, ordered alloys and semimetals, every crystal of over 24 atoms, and those with Pr, Nd or a noble gas. Eleven electron barriers with those metals, seven of them Cr's, were then 0.77 eV off, or 0.43 without Cr on BN, which was 2.2 eV too low. Three more were stopped unfinished.", "properties": {"electron barrier": {"bar": "missed, with an error in a change of substrate of 0.63 eV, against a bar of 0.40 and 1.31 for predicting no change", "least_change_taken_as_resolved": "0.65 eV"}, "hole barrier": {"bar": "missed, with an error in a change of substrate of 0.80 eV, against a bar of 0.40 and 1.71 for predicting no change", "least_change_taken_as_resolved": "0.8 eV"}}, "failed": {"a barrier's change between two metals on one substrate": "an error of 0.44 eV, against a bar of 0.40 and 0.38 for predicting no change", "work of separation": "an error in a change of 1.04 J/m², against a bar of 0.45 and 0.54 for predicting no change"}}, "known_limit": "Against measurements of liquid metals on crystals with a gap, this method's works of separation did worse than predicting no change. They are those of ideal, clean faces, and can be many times the measured ones, above all on diamond, SiC and nitrides. Our DFT code often warns that a k-mesh, which is shifted off Γ, lacks the crystal's symmetry. For 107 bulk crystals with that warning, the HSE06 gaps were within 0.1 eV of VASP's. Its effect on the slabs is untested.", "warnings": ["Nothing tests how far the two crystals would react in time, or whether this interface could be grown. Other faces, endings or oxygen contents can give very different values."], "caution": "Some of these results are doubtful; see the notes after them.", "substrate": {"formula": "InAs", "space_group": "F-43m", "lattice_lengths_A": [6.088, 6.088, 6.088], "face": "(110)", "cells_in_the_ending": 1, "outer_planes_before_relaxing": "InAs, InAs at 2.2 Å", "on_the_relaxed_bare_face": "each element's outermost atom lies at a depth of 0.0 Å for As and 0.7 Å for In", "hse06_gap_eV": 0.29, "r2scan_rvv10_gap_without_spin_orbit_coupling_eV": 0.12, "spin_orbit_coupling_included": true, "bare_ionisation_energy_eV": 5.12, "bare_electron_affinity_eV": 4.83}, "film": {"formula": "TaSb2", "space_group": "C2/m", "lattice_lengths_A": [10.245, 3.672, 8.328], "face": "(20-1)", "cells_in_the_ending": 1, "outer_planes_before_relaxing": "Sb, Sb at 0.3 Å, Ta at 1.0 Å, Ta at 2.1 Å", "on_the_relaxed_bare_face": "each element's outermost atom lies at a depth of 0.0 Å for Sb and 1.0 Å for Ta", "note": "The lattice lengths are the unstrained crystal's, and the bare levels the strained film's.", "bare_work_function_eV": 4.89}, "fit": "5 cells of TaSb₂(20-1) on 5 of InAs(110), with [1-12] along [1-1-2], in 131.0 Å² and 200 atoms; the film is strained by +0.8% and −2.1% in the plane and +0.6% along its normal", "values": {"electron_barrier_eV": -0.25, "hole_barrier_eV": 0.54, "work_of_separation_J_per_m2": 0.7, "shortest_distance_across_A": 2.64, "interface_dipole_eV": 0.31}, "standard_errors": {"electron_barrier_eV": 0.25, "hole_barrier_eV": 0.25, "interface_dipole_eV": 0.25}, "definitions": {"electron_barrier_eV": "The substrate's conduction edge less the Fermi level.", "hole_barrier_eV": "The Fermi level less the substrate's valence edge.", "work_of_separation_J_per_m2": "The energy to part the interface into two relaxed slabs, with the film still strained.", "shortest_distance_across_A": "The shortest distance between an atom of the substrate and one of the film.", "interface_dipole_eV": "How far joining raises the film's levels against the substrate's, from where a common vacuum level puts them.", "standard_errors": "Rough allowances for tied endings, a field in a slab, charge in r²SCAN's bands or a semimetal's gap on the k-mesh. They aren't statistical, and leave out the method's own error."}, "search": ["the learned potential PET-MAD, with D3's dispersion, relaxed 32 placings, and has a work of separation of 0.77 J/m² for this one", "InAs ends, before relaxing and in one cell of its face, in InAs, InAs at 2.2 Å", "TaSb₂ ends, before relaxing and in one cell of its face, in Sb, Sb at 0.3 Å, Ta at 1.0 Å, Ta at 2.1 Å"], "other_endings": [], "bonding": "shortest distance across 2.64 Å (Sb–As, the film's atom first); contacts within 1.17 times their covalent radii and 0.7 Å of both atoms' shortest: Sb–As 2.3 per nm² at 2.64–2.85 Å, Sb–In 3.8 per nm² at 2.84–3.07 Å, Ta–As 1.5 per nm² at 2.91–3.04 Å, Ta–In 1.5 per nm² at 2.95–3.22 Å", "structure": {"cell_A": [[4.305, 6.088, 0.0], [-12.914, 12.175, 0.0], [0.0, 0.0, 50.4]], "symbols": "In As In As In As In As In As In As In As In As In As In As In As In As In As In As In As In As In As In As In As In As In As In As In As In As In As In As In As In As In As In As In As In As In As In As In As In As In As In As In As In As In As In As In As In As In As In As In As In As In As In As In As In As In As In As In As Sb Sb Ta Ta Sb Sb Sb Sb Ta Ta Sb Sb Sb Sb Ta Ta Sb Sb Sb Sb Ta Ta Sb Sb Sb Sb Ta Ta Sb Sb Sb Sb Ta Ta Sb Sb Sb Sb Ta Ta Sb Sb Sb Sb Ta Ta Sb Sb Sb Sb Ta Ta Sb Sb Sb Sb Ta Ta Sb Sb Sb Sb Ta Ta Sb Sb Sb Sb Ta Ta Sb Sb Sb Sb Ta Ta Sb Sb Sb Sb Ta Ta Sb Sb Sb Sb Ta Ta Sb Sb", "substrate_atoms": 110, "positions_from_the_learned_potential_A": [[-8.61, 12.61, 7.35], [-6.45, 13.9, 6.62], [-6.45, 15.21, 8.93], [-8.6, 16.73, 9.05], [-8.61, 12.2, 11.21], [-6.45, 13.73, 11.15], [-6.46, 15.22, 13.32], [-8.61, 16.74, 13.32], [-8.61, 12.18, 15.47], [-6.46, 13.7, 15.47], [-6.46, 15.22, 17.63], [-8.61, 10.65, 17.63], [-8.61, 12.18, 19.78], [-6.46, 13.7, 19.78], [-6.46, 15.22, 21.93], [-8.61, 16.74, 21.93], [-8.61, 12.19, 24.09], [-6.48, 13.74, 24.12], [-6.41, 15.34, 26.22], [-8.67, 16.68, 26.2], [-8.61, 12.25, 28.52], [-6.27, 13.54, 28.11], [-4.3, 6.52, 7.35], [-2.15, 7.81, 6.62], [-2.14, 9.12, 8.93], [-4.3, 10.64, 9.05], [-4.3, 6.11, 11.21], [-2.15, 7.64, 11.15], [-2.15, 9.13, 13.32], [-4.3, 10.65, 13.32], [-4.3, 6.09, 15.47], [-2.15, 7.61, 15.47], [-2.15, 9.13, 17.63], [-4.3, 4.57, 17.63], [-4.3, 6.09, 19.78], [-2.15, 7.61, 19.78], [-2.15, 9.13, 21.93], [-4.3, 10.65, 21.93], [-4.33, 6.17, 23.97], [-2.13, 7.59, 24.04], [-2.14, 9.18, 26.1], [-4.37, 10.5, 26.15], [-4.03, 6.12, 27.92], [-2.12, 7.85, 28.34], [-4.3, 12.61, 7.35], [-6.45, 7.81, 6.62], [-6.45, 9.12, 8.93], [-8.6, 10.64, 9.05], [-4.3, 12.2, 11.21], [-6.45, 7.64, 11.15], [-6.46, 9.13, 13.32], [-8.61, 10.65, 13.32], [-4.3, 12.18, 15.47], [-6.46, 7.61, 15.47], [-6.46, 9.13, 17.63], [-4.3, 10.65, 17.63], [-4.3, 12.18, 19.78], [-6.46, 7.61, 19.78], [-6.46, 9.13, 21.93], [-8.61, 10.65, 21.93], [-4.37, 12.17, 24.08], [-6.53, 7.6, 24.11], [-6.55, 9.08, 26.29], [-8.58, 10.74, 26.34], [-4.4, 11.6, 28.51], [-6.46, 7.1, 28.1], [0.0, 0.43, 7.35], [-10.76, 13.9, 6.62], [-10.75, 15.21, 8.93], [0.01, 4.55, 9.05], [0.0, 0.02, 11.21], [-10.76, 13.73, 11.15], [-10.76, 15.22, 13.32], [-0.0, 4.57, 13.32], [4.3, 6.09, 15.47], [-10.76, 13.7, 15.47], [2.15, 3.04, 17.63], [-8.61, 16.74, 17.63], [0.0, 0.0, 19.78], [-10.76, 13.7, 19.78], [2.15, 3.04, 21.93], [-0.0, 4.57, 21.93], [-12.89, 12.16, 24.06], [-10.77, 13.72, 24.16], [2.08, 3.02, 26.37], [0.04, 4.67, 26.19], [-0.17, 0.21, 28.05], [-10.91, 13.72, 28.6], [0.0, 6.52, 7.35], [2.16, 7.81, 6.62], [-2.14, 3.03, 8.93], [-4.3, 4.55, 9.05], [0.0, 6.11, 11.21], [2.16, 7.64, 11.15], [-2.15, 3.04, 13.32], [-4.3, 4.57, 13.32], [-0.0, 6.09, 15.47], [2.15, 7.61, 15.47], [-2.15, 3.04, 17.63], [-0.0, 4.57, 17.63], [-0.0, 6.09, 19.78], [2.15, 7.61, 19.78], [-2.15, 3.04, 21.93], [-4.3, 4.57, 21.93], [0.05, 6.14, 24.01], [2.22, 7.62, 24.1], [-2.06, 3.11, 26.19], [-4.24, 4.49, 25.96], [0.16, 6.23, 28.27], [2.12, 8.04, 28.57], [-9.0, 15.21, 43.78], [-11.86, 12.91, 43.53], [-10.88, 10.33, 42.65], [1.88, 2.85, 41.58], [-10.03, 12.47, 41.03], [-8.59, 16.31, 40.6], [-7.52, 13.96, 38.66], [-10.36, 11.71, 38.34], [-8.51, 16.47, 37.69], [-9.54, 13.81, 36.54], [-11.99, 12.48, 35.89], [-7.09, 15.11, 35.57], [-9.47, 13.97, 33.62], [-12.3, 11.75, 33.2], [-7.02, 15.28, 32.67], [-11.43, 13.87, 31.42], [-10.49, 11.28, 30.75], [-8.98, 15.12, 30.51], [-5.56, 14.0, 43.78], [-8.41, 11.69, 43.53], [-7.44, 9.11, 42.65], [-7.59, 13.8, 41.58], [-6.59, 11.25, 41.03], [-9.45, 9.01, 40.6], [-4.07, 12.74, 38.66], [-6.92, 10.5, 38.34], [-9.37, 9.17, 37.69], [-6.09, 12.59, 36.54], [-8.55, 11.26, 35.89], [-7.95, 7.8, 35.57], [-6.0, 12.74, 33.63], [-8.88, 10.52, 33.23], [-7.88, 8.01, 32.63], [-8.05, 12.62, 31.6], [-7.02, 10.13, 30.66], [-5.66, 13.86, 30.62], [-6.42, 6.69, 43.78], [-4.97, 10.47, 43.53], [-3.99, 7.89, 42.65], [-4.14, 12.59, 41.58], [-3.14, 10.03, 41.03], [-6.01, 7.79, 40.6], [-4.93, 5.44, 38.66], [-3.48, 9.28, 38.34], [-5.93, 7.95, 37.69], [-2.65, 11.37, 36.54], [-5.11, 10.05, 35.89], [-4.51, 6.58, 35.57], [-2.6, 11.57, 33.65], [-5.42, 9.29, 33.19], [-4.39, 6.73, 32.62], [-4.58, 11.37, 31.48], [-3.52, 8.83, 30.69], [-6.47, 6.6, 30.66], [-2.97, 5.47, 43.78], [-1.53, 9.25, 43.53], [-0.55, 6.67, 42.65], [-5.01, 5.28, 41.58], [0.3, 8.81, 41.03], [-2.56, 6.57, 40.6], [-1.49, 4.22, 38.66], [-0.03, 8.06, 38.34], [-2.48, 6.73, 37.69], [-3.51, 4.07, 36.54], [-1.66, 8.83, 35.89], [-1.06, 5.36, 35.57], [-3.43, 4.19, 33.62], [-2.03, 8.06, 33.28], [-1.06, 5.49, 32.63], [-1.19, 10.2, 31.67], [-0.26, 7.66, 30.92], [-3.15, 5.15, 30.48], [0.47, 4.25, 43.78], [1.92, 8.04, 43.53], [2.9, 5.46, 42.65], [-1.56, 4.06, 41.58], [-0.56, 1.51, 41.03], [0.88, 5.35, 40.6], [1.95, 3.0, 38.66], [3.41, 6.84, 38.34], [0.96, 5.51, 37.69], [-0.07, 2.85, 36.54], [1.78, 7.61, 35.89], [2.38, 4.15, 35.57], [-0.01, 2.99, 33.57], [1.44, 6.83, 33.22], [2.45, 4.28, 32.63], [-2.0, 2.77, 31.4], [3.35, 6.3, 30.78], [0.37, 4.17, 30.46]], "relaxed_positions_A": [[-8.61, 12.61, 7.35], [-6.45, 13.9, 6.62], [-6.45, 15.21, 8.93], [-8.6, 16.73, 9.05], [-8.61, 12.2, 11.21], [-6.45, 13.73, 11.15], [-6.46, 15.22, 13.32], [-8.61, 16.74, 13.32], [-8.61, 12.18, 15.47], [-6.46, 13.7, 15.47], [-6.46, 15.22, 17.63], [-8.61, 10.65, 17.63], [-8.61, 12.18, 19.78], [-6.46, 13.7, 19.78], [-6.46, 15.22, 21.93], [-8.61, 16.74, 21.93], [-8.63, 12.19, 24.11], [-6.5, 13.76, 24.12], [-6.44, 15.34, 26.27], [-8.7, 16.7, 26.2], [-8.63, 12.26, 28.51], [-6.25, 13.5, 28.14], [-4.3, 6.52, 7.35], [-2.15, 7.81, 6.62], [-2.14, 9.12, 8.93], [-4.3, 10.64, 9.05], [-4.3, 6.11, 11.21], [-2.15, 7.64, 11.15], [-2.15, 9.13, 13.32], [-4.3, 10.65, 13.32], [-4.3, 6.09, 15.47], [-2.15, 7.61, 15.47], [-2.15, 9.13, 17.63], [-4.3, 4.57, 17.63], [-4.3, 6.09, 19.78], [-2.15, 7.61, 19.78], [-2.15, 9.13, 21.93], [-4.3, 10.65, 21.93], [-4.35, 6.18, 23.98], [-2.14, 7.59, 24.03], [-2.23, 9.19, 26.09], [-4.43, 10.55, 26.13], [-4.05, 6.04, 27.94], [-2.2, 7.84, 28.32], [-4.3, 12.61, 7.35], [-6.45, 7.81, 6.62], [-6.45, 9.12, 8.93], [-8.6, 10.64, 9.05], [-4.3, 12.2, 11.21], [-6.45, 7.64, 11.15], [-6.46, 9.13, 13.32], [-8.61, 10.65, 13.32], [-4.3, 12.18, 15.47], [-6.46, 7.61, 15.47], [-6.46, 9.13, 17.63], [-4.3, 10.65, 17.63], [-4.3, 12.18, 19.78], [-6.46, 7.61, 19.78], [-6.46, 9.13, 21.93], [-8.61, 10.65, 21.93], [-4.4, 12.19, 24.07], [-6.54, 7.61, 24.1], [-6.55, 9.04, 26.33], [-8.59, 10.72, 26.33], [-4.4, 11.53, 28.55], [-6.48, 7.03, 28.12], [0.0, 0.43, 7.35], [-10.76, 13.9, 6.62], [-10.75, 15.21, 8.93], [0.01, 4.55, 9.05], [0.0, 0.02, 11.21], [-10.76, 13.73, 11.15], [-10.76, 15.22, 13.32], [0.0, 4.57, 13.32], [4.3, 6.09, 15.47], [-10.76, 13.7, 15.47], [2.15, 3.04, 17.63], [-8.61, 16.74, 17.63], [0.0, 0.0, 19.78], [-10.76, 13.7, 19.78], [2.15, 3.04, 21.93], [0.0, 4.57, 21.93], [-12.88, 12.16, 24.07], [-10.78, 13.74, 24.17], [2.04, 3.04, 26.42], [0.01, 4.72, 26.2], [-0.2, 0.24, 28.06], [-10.92, 13.72, 28.61], [0.0, 6.52, 7.35], [2.16, 7.81, 6.62], [-2.14, 3.03, 8.93], [-4.3, 4.55, 9.05], [0.0, 6.11, 11.21], [2.16, 7.64, 11.15], [-2.15, 3.04, 13.32], [-4.3, 4.57, 13.32], [0.0, 6.09, 15.47], [2.15, 7.61, 15.47], [-2.15, 3.04, 17.63], [0.0, 4.57, 17.63], [0.0, 6.09, 19.78], [2.15, 7.61, 19.78], [-2.15, 3.04, 21.93], [-4.3, 4.57, 21.93], [0.06, 6.15, 24.02], [2.22, 7.63, 24.09], [-2.09, 3.14, 26.19], [-4.3, 4.47, 25.93], [0.2, 6.24, 28.34], [2.13, 8.09, 28.54], [-8.95, 15.13, 43.87], [-11.8, 12.82, 43.62], [-10.83, 10.24, 42.74], [1.94, 2.76, 41.67], [-9.98, 12.38, 41.12], [-8.53, 16.23, 40.69], [-7.46, 13.87, 38.75], [-10.31, 11.63, 38.43], [-8.46, 16.39, 37.79], [-9.48, 13.72, 36.63], [-11.94, 12.39, 35.99], [-7.04, 15.02, 35.66], [-9.42, 13.89, 33.69], [-12.24, 11.65, 33.26], [-6.97, 15.18, 32.77], [-11.38, 13.79, 31.48], [-10.42, 11.22, 30.77], [-8.89, 15.06, 30.57], [-5.5, 13.91, 43.87], [-8.36, 11.6, 43.62], [-7.38, 9.02, 42.74], [-7.53, 13.72, 41.67], [-6.53, 11.16, 41.12], [-9.4, 8.92, 40.69], [-4.02, 12.66, 38.75], [-6.87, 10.41, 38.43], [-9.32, 9.08, 37.79], [-6.04, 12.51, 36.63], [-8.5, 11.18, 35.99], [-7.9, 7.71, 35.66], [-5.95, 12.64, 33.67], [-8.83, 10.44, 33.29], [-7.83, 7.92, 32.67], [-8.0, 12.54, 31.65], [-7.01, 10.07, 30.64], [-5.63, 13.79, 30.7], [-6.36, 6.6, 43.87], [-4.92, 10.39, 43.62], [-3.94, 7.8, 42.74], [-4.09, 12.5, 41.67], [-3.09, 9.95, 41.12], [-5.95, 7.7, 40.69], [-4.88, 5.35, 38.75], [-3.42, 9.19, 38.43], [-5.87, 7.86, 37.79], [-2.6, 11.29, 36.63], [-5.05, 9.96, 35.99], [-4.45, 6.5, 35.66], [-2.53, 11.48, 33.67], [-5.39, 9.23, 33.22], [-4.35, 6.67, 32.68], [-4.53, 11.29, 31.5], [-3.46, 8.76, 30.7], [-6.41, 6.53, 30.71], [-2.92, 5.39, 43.87], [-1.47, 9.17, 43.62], [-0.49, 6.59, 42.74], [-4.95, 5.19, 41.67], [0.35, 8.73, 41.12], [-2.51, 6.49, 40.69], [-1.44, 4.13, 38.75], [0.02, 7.98, 38.43], [-2.43, 6.65, 37.79], [-3.46, 3.98, 36.63], [-1.61, 8.74, 35.99], [-1.01, 5.28, 35.66], [-3.38, 4.11, 33.68], [-1.95, 7.98, 33.33], [-0.97, 5.41, 32.72], [-1.09, 10.1, 31.67], [-0.14, 7.57, 30.98], [-3.06, 5.15, 30.58], [0.52, 4.17, 43.87], [1.97, 7.95, 43.62], [2.95, 5.37, 42.74], [-1.51, 3.98, 41.67], [-0.51, 1.42, 41.12], [0.94, 5.27, 40.69], [2.01, 2.92, 38.75], [3.47, 6.76, 38.43], [1.01, 5.43, 37.79], [-0.01, 2.77, 36.63], [1.84, 7.52, 35.99], [2.43, 4.06, 35.66], [0.06, 2.9, 33.63], [1.53, 6.75, 33.29], [2.51, 4.2, 32.68], [-1.94, 2.72, 31.49], [3.4, 6.22, 30.81], [0.46, 4.13, 30.55]], "largest_force_eV_per_A": 0.058}, "notes_on_the_results": {"warnings": ["r²SCAN all but closes InAs's gap, so its edges are less sure.", "The Fermi level has reached r²SCAN's own conduction band, whose carriers hold it back, so the barriers are less sure. The edges are read just behind the relaxed atoms.", "A negative barrier's size isn't reliable, since the edges were corrected after the charge had settled, and the k-mesh misses the band's extremum. It means that there is little or no barrier, and that the other is about the gap.", "TaSb₂ has few states at its Fermi level, which its faces, strain or doping can therefore move, and it's calculated without spin–orbit coupling."]}, "run_times": ["structure search with the learned potential PET-MAD and D3 (200 atoms): 292 s on 16 vCPUs (AMD EPYC).", "r²SCAN+rVV10 potentials and edges of a bulk crystal in our DFT code (2 atoms): 4 s on 16 vCPUs (AMD EPYC).", "HSE06 band edges of a bulk crystal in our DFT code (2 atoms): 6 s on 16 vCPUs (AMD EPYC).", "r²SCAN+rVV10 relaxation of a slab in our DFT code, 3 runs (90 to 200 atoms): 120 to 1,655 s each on 16 vCPUs (AMD EPYC).", "r²SCAN+rVV10 single point of a slab in our DFT code (200 atoms): 432 s on 60 vCPUs (Intel Xeon).", "r²SCAN+rVV10 single point of a slab in our DFT code, 2 runs (90 to 110 atoms): 141 to 287 s each on 16 vCPUs (AMD EPYC)."]}